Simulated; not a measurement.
{"material": "P6₃/mmc Ti₂AlN(0001) on I-42d CuBSe₂(110)", "family": "metals on semiconductors and insulators", "design": {"substrate": "CuBSe2", "film": "Ti2AlN", "fit": 1}, "method": "One abrupt interface between two stoichiometric slabs in vacuum, at 0 K, with the film strained to the substrate. Indices are on the axes of each space group's standard setting. Each crystal was relaxed beforehand in r²SCAN+rVV10 in VASP. The learned potential PET-MAD ranked its faces and endings, and with D3 chose the arrangement, and but for magnetic metals and some other magnets set the film's thinning and inner displacements and each slab's far face, which DFT holds as they are. r²SCAN+rVV10 in our DFT code (PAW, 480 eV, dipole correction) relaxed up to 6 Å on each side of the interface, and the same atoms of each slab alone, for up to three pairs of endings. The values are those of the pair with the highest work of separation less the cost of its two cuts, which is the potential's less what the bare slabs gain in DFT. Band edges are those of the unstrained bulk crystals in HSE06, plus any spin–orbit shift from r²SCAN in VASP, lined up by the atoms' potentials in each slab's middle, and followed to the interface along any field there.", "check_against_measurements": {"summary": "The barriers were compared with published measurements on 249 pairs, whatever face was measured and with a pair's two barriers related by its measured gap, and were 0.45 eV off for electrons and 0.53 for holes (root mean square), with the largest misses on wide gaps. Their differences between two substrates under one metal beat predicting none, though for electrons only narrowly without the gaps of over 5 eV, but those between two metals on one substrate didn't: they were 0.44 eV off against 0.38, though 70% of those measured at 0.2 eV or more had the right sign. The works were compared with those of 62 pairs, mostly from liquid drops on ceramics or glass and then raised by 28% (the median by which the solid metals' calculated surface energies exceed their liquids' measured surface tensions), and were 0.76 J/m² too high on average, most of all on nitrides, SiC and diamond, and their differences were worse than predicting none (1.04 against 0.54 J/m²). The dipole is unchecked. Where two metals' barriers were calculated to differ by 0.65 eV or more, the measured difference was typically a third of that, so a ranking of metals is the calculation's, and may not hold in real contacts. The 25 electron barriers that were calculated at 0.6 eV or less, with 1.5 eV or more for holes, were 0.5 eV too low on average. About a fifth of the library was added after this comparison: most of its magnets, ordered alloys and semimetals, every crystal of over 24 atoms, and those with Pr, Nd or a noble gas. Eleven electron barriers with those metals, seven of them Cr's, were then 0.77 eV off, or 0.43 without Cr on BN, which was 2.2 eV too low. Three more were stopped unfinished.", "properties": {"electron barrier": {"bar": "missed, with an error in a change of substrate of 0.63 eV, against a bar of 0.40 and 1.31 for predicting no change", "least_change_taken_as_resolved": "0.65 eV"}, "hole barrier": {"bar": "missed, with an error in a change of substrate of 0.80 eV, against a bar of 0.40 and 1.71 for predicting no change", "least_change_taken_as_resolved": "0.8 eV"}}, "failed": {"a barrier's change between two metals on one substrate": "an error of 0.44 eV, against a bar of 0.40 and 0.38 for predicting no change", "work of separation": "an error in a change of 1.04 J/m², against a bar of 0.45 and 0.54 for predicting no change"}}, "known_limit": "Against measurements of liquid metals on crystals with a gap, this method's works of separation did worse than predicting no change. They are those of ideal, clean faces, and can be many times the measured ones, above all on diamond, SiC and nitrides. Our DFT code often warns that a k-mesh, which is shifted off Γ, lacks the crystal's symmetry. For 107 bulk crystals with that warning, the HSE06 gaps were within 0.1 eV of VASP's. Its effect on the slabs is untested.", "warnings": ["Nothing tests how far the two crystals would react in time, or whether this interface could be grown. Other faces, endings or oxygen contents can give very different values."], "caution": "Some of these results are doubtful; see the notes after them.", "substrate": {"formula": "CuBSe2", "space_group": "I-42d", "lattice_lengths_A": [5.273, 5.273, 9.643], "face": "(110)", "cells_in_the_ending": 1, "outer_planes_before_relaxing": "CuBSe, Se at 0.3 Å, CuBSe at 2.0 Å, Se at 2.2 Å", "on_the_relaxed_bare_face": "each element's outermost atom lies at a depth of 0.0 Å for Se, 0.9 Å for Cu and 1.1 Å for B", "hse06_gap_eV": 2.34, "r2scan_rvv10_gap_without_spin_orbit_coupling_eV": 1.66, "spin_orbit_coupling_included": true, "bare_ionisation_energy_eV": 5.45, "bare_electron_affinity_eV": 3.1}, "film": {"formula": "Ti2AlN", "space_group": "P6_3/mmc", "lattice_lengths_A": [2.975, 2.975, 13.605], "face": "(0001)", "cells_in_the_ending": 1, "outer_planes_before_relaxing": "Ti, N at 1.2 Å, Ti at 2.3 Å", "on_the_relaxed_bare_face": "each element's outermost atom lies at a depth of 0.0 Å for Ti, 1.1 Å for N and 4.5 Å for Al", "note": "The lattice lengths are the unstrained crystal's, and the bare levels the strained film's.", "bare_work_function_eV": 4.88}, "fit": "14 cells of Ti₂AlN(0001) on 3 of CuBSe₂(110), with [11-20] along [1-11], in 107.9 Å² and 232 atoms; the film is strained by +2.4% and −1.9% in the plane and −0.1% along its normal", "values": {"electron_barrier_eV": 1.3, "hole_barrier_eV": 1.04, "work_of_separation_J_per_m2": 2.89, "shortest_distance_across_A": 2.1, "interface_dipole_eV": 0.48}, "standard_errors": {}, "definitions": {"electron_barrier_eV": "The substrate's conduction edge less the Fermi level.", "hole_barrier_eV": "The Fermi level less the substrate's valence edge.", "work_of_separation_J_per_m2": "The energy to part the interface into two relaxed slabs, with the film still strained.", "shortest_distance_across_A": "The shortest distance between an atom of the substrate and one of the film.", "interface_dipole_eV": "How far joining raises the film's levels against the substrate's, from where a common vacuum level puts them."}, "search": ["the learned potential PET-MAD, with D3's dispersion, relaxed 32 placings of 2 pairs of endings, and has a work of separation of 3.35 J/m² for this one", "CuBSe₂ ends, before relaxing and in one cell of its face, in CuBSe, Se at 0.3 Å, CuBSe at 2.0 Å, Se at 2.2 Å", "Ti₂AlN ends, before relaxing and in one cell of its face, in Ti, N at 1.2 Å, Ti at 2.3 Å"], "other_endings": [], "bonding": "shortest distance across 2.10 Å (Ti–B, the film's atom first); contacts within 1.17 times their covalent radii and 0.7 Å of both atoms' shortest: Ti–B 7.4 per nm² at 2.10–2.59 Å, Ti–Se 15.8 per nm² at 2.39–3.04 Å, Ti–Cu 8.3 per nm² at 2.53–2.91 Å", "structure": {"cell_A": [[6.095, 0.0, 0.0], [1.496, 17.698, 0.0], [0.0, 0.0, 44.8]], "symbols": "Se Cu B Se Se Cu B Se Se Cu B Se Se Cu B Se Se Cu B Se Se Cu B Se Se Cu B Se Se Cu B Se Se Cu B Se Se Cu B Se Se Cu B Se Se Cu B Se Se Cu B Se Se Cu B Se Se Cu B Se Se Cu B Se Se Cu B Se Se Cu B Se Se Cu B Se Se Cu B Se Se Cu B Se Se Cu B Se Se Cu B Se Se Cu B Se Se Cu B Se Se Cu B Se Se Cu B Se Se Cu B Se Se Cu B Se Se Cu B Se Al Ti N Ti Al Ti N Ti Al Ti N Ti Al Ti N Ti Al Ti N Ti Al Ti N Ti Al Ti N Ti Al Ti N Ti Al Ti N Ti Al Ti N Ti Al Ti N Ti Al Ti N Ti Al Ti N Ti Al Ti N Ti Al Ti N Ti Al Ti N Ti Al Ti N Ti Al Ti N Ti Al Ti N Ti Al Ti N Ti Al Ti N Ti Al Ti N Ti Al Ti N Ti Al Ti N Ti Al Ti N Ti Al Ti N Ti Al Ti N Ti Al Ti N Ti", "substrate_atoms": 120, "positions_from_the_learned_potential_A": [[5.23, 0.95, 7.13], [4.92, 17.51, 8.06], [5.56, 2.56, 8.13], [1.32, 3.39, 7.78], [4.34, 3.62, 9.32], [5.97, 0.22, 9.29], [2.36, 2.94, 9.5], [2.18, 0.87, 9.71], [1.47, 3.82, 11.2], [5.36, 2.96, 11.38], [4.54, 17.69, 11.38], [5.03, 0.61, 11.52], [1.99, 0.6, 13.06], [2.28, 2.95, 13.23], [6.1, 0.0, 13.23], [4.48, 3.82, 13.4], [5.25, 0.87, 14.93], [3.05, 0.0, 15.1], [5.33, 2.95, 15.1], [1.22, 3.55, 15.27], [4.27, 3.55, 16.79], [6.1, 0.0, 16.96], [2.28, 2.95, 16.96], [2.2, 0.87, 17.13], [1.43, 3.82, 18.65], [5.33, 2.95, 18.83], [3.05, 0.0, 18.83], [5.04, 0.6, 19.0], [1.97, 0.57, 20.62], [2.43, 2.92, 20.59], [6.06, 0.02, 20.73], [4.61, 3.87, 20.85], [5.02, 1.02, 22.28], [4.13, 17.62, 23.02], [5.6, 3.03, 22.48], [1.53, 3.49, 22.73], [4.64, 3.96, 24.15], [6.22, 17.59, 24.38], [2.71, 3.64, 24.65], [1.12, 0.99, 24.59], [3.7, 6.85, 7.13], [1.89, 5.71, 8.06], [4.03, 8.46, 8.13], [5.88, 9.29, 7.78], [2.8, 9.52, 9.32], [4.43, 6.12, 9.29], [0.83, 8.84, 9.5], [0.65, 6.77, 9.71], [6.03, 9.72, 11.2], [3.83, 8.86, 11.38], [1.51, 5.89, 11.38], [3.5, 6.51, 11.52], [6.55, 6.5, 13.06], [6.84, 8.85, 13.23], [4.56, 5.9, 13.23], [2.95, 9.72, 13.4], [3.71, 6.77, 14.93], [1.51, 5.9, 15.1], [3.8, 8.85, 15.1], [5.78, 9.45, 15.27], [2.74, 9.45, 16.79], [4.56, 5.9, 16.96], [6.84, 8.85, 16.96], [0.67, 6.77, 17.13], [6.0, 9.72, 18.65], [3.8, 8.85, 18.83], [1.51, 5.9, 18.83], [3.5, 6.5, 19.0], [6.56, 6.55, 20.45], [0.76, 8.88, 20.68], [4.62, 5.91, 20.62], [2.94, 9.73, 20.87], [3.72, 6.78, 22.24], [1.62, 5.76, 22.25], [3.87, 8.84, 22.46], [5.82, 9.19, 22.81], [2.89, 9.15, 24.4], [4.68, 6.42, 24.35], [5.9, 8.21, 24.65], [1.14, 6.41, 24.48], [2.16, 12.75, 7.13], [6.46, 11.61, 8.06], [2.5, 14.36, 8.13], [4.35, 15.19, 7.78], [7.37, 15.42, 9.32], [2.9, 12.02, 9.29], [5.39, 14.74, 9.5], [5.21, 12.67, 9.71], [4.5, 15.62, 11.2], [2.3, 14.76, 11.38], [6.07, 11.79, 11.38], [1.97, 12.4, 11.52], [5.02, 12.4, 13.06], [5.31, 14.75, 13.23], [3.03, 11.8, 13.23], [1.41, 15.62, 13.4], [2.18, 12.67, 14.93], [6.08, 11.8, 15.1], [2.26, 14.75, 15.1], [4.25, 15.35, 15.27], [7.3, 15.35, 16.79], [3.03, 11.8, 16.96], [5.31, 14.75, 16.96], [5.23, 12.67, 17.13], [4.46, 15.62, 18.65], [2.26, 14.75, 18.83], [6.08, 11.8, 18.83], [1.97, 12.4, 19.0], [5.01, 12.4, 20.55], [5.28, 14.77, 20.73], [3.02, 11.78, 20.67], [1.37, 15.63, 20.95], [2.15, 12.62, 22.34], [6.06, 11.6, 22.52], [2.3, 14.71, 22.58], [4.24, 15.25, 22.87], [1.42, 14.83, 24.49], [1.57, 11.48, 24.42], [4.56, 16.29, 24.69], [4.76, 11.95, 24.53], [1.37, 1.33, 37.67], [5.94, 0.51, 35.45], [2.87, 17.38, 34.28], [1.37, 1.37, 33.12], [5.94, 0.54, 30.92], [1.36, 1.37, 28.73], [2.89, 17.36, 27.59], [5.92, 0.51, 26.57], [2.89, 3.86, 37.67], [1.37, 3.04, 35.45], [2.89, 2.21, 34.28], [2.89, 3.9, 33.12], [1.36, 3.07, 30.92], [2.85, 3.9, 28.69], [2.84, 2.17, 27.57], [1.4, 2.97, 26.35], [4.41, 6.39, 37.67], [2.89, 5.57, 35.45], [4.41, 4.74, 34.28], [4.41, 6.43, 33.12], [2.88, 5.6, 30.92], [4.37, 6.42, 28.66], [4.35, 4.7, 27.52], [2.79, 5.54, 26.33], [4.42, 1.33, 37.67], [2.89, 0.51, 35.45], [5.91, 17.38, 34.28], [4.41, 1.37, 33.12], [2.89, 0.54, 30.92], [4.38, 1.37, 28.74], [5.9, 17.36, 27.63], [2.91, 0.44, 26.34], [5.94, 3.86, 37.67], [4.41, 3.04, 35.45], [5.94, 2.21, 34.28], [5.93, 3.9, 33.12], [4.41, 3.07, 30.92], [5.91, 3.89, 28.68], [5.91, 2.2, 27.58], [4.32, 2.97, 26.43], [1.36, 6.39, 37.67], [5.93, 5.57, 35.45], [1.36, 4.74, 34.28], [1.36, 6.43, 33.12], [5.93, 5.6, 30.92], [1.35, 6.43, 28.67], [1.32, 4.71, 27.5], [5.86, 5.56, 26.41], [2.88, 8.92, 37.67], [1.36, 8.1, 35.45], [2.88, 7.26, 34.28], [2.88, 8.95, 33.12], [1.36, 8.12, 30.92], [2.89, 8.96, 28.65], [2.87, 7.26, 27.48], [1.37, 8.14, 26.33], [4.4, 11.45, 37.67], [2.88, 10.63, 35.45], [4.4, 9.79, 34.28], [4.4, 11.48, 33.12], [2.88, 10.65, 30.92], [4.43, 11.48, 28.71], [4.44, 9.81, 27.51], [2.96, 10.7, 26.35], [5.93, 8.92, 37.67], [4.4, 8.1, 35.45], [5.93, 7.26, 34.28], [5.93, 8.95, 33.12], [4.4, 8.12, 30.92], [5.94, 8.95, 28.66], [5.92, 7.25, 27.52], [4.39, 8.14, 26.34], [1.36, 11.45, 37.67], [5.92, 10.63, 35.45], [1.35, 9.79, 34.28], [1.35, 11.48, 33.12], [5.92, 10.65, 30.92], [1.38, 11.48, 28.69], [1.4, 9.81, 27.51], [5.98, 10.67, 26.37], [2.88, 13.97, 37.67], [1.35, 13.16, 35.45], [2.87, 12.32, 34.28], [2.87, 14.01, 33.12], [1.35, 13.18, 30.92], [2.88, 14.02, 28.74], [2.9, 12.35, 27.57], [1.36, 13.19, 26.41], [4.4, 16.5, 37.67], [2.87, 15.68, 35.45], [4.39, 14.85, 34.28], [4.39, 16.54, 33.12], [2.87, 15.71, 30.92], [4.39, 16.54, 28.74], [4.42, 14.89, 27.61], [2.93, 15.7, 26.38], [5.92, 13.97, 37.67], [4.4, 13.16, 35.45], [5.92, 12.32, 34.28], [5.92, 14.01, 33.12], [4.4, 13.18, 30.92], [5.95, 14.02, 28.73], [5.95, 12.33, 27.56], [4.43, 13.22, 26.52], [7.44, 16.5, 37.67], [5.92, 15.68, 35.45], [1.35, 14.85, 34.28], [7.44, 16.54, 33.12], [5.92, 15.71, 30.92], [7.45, 16.52, 28.74], [1.37, 14.86, 27.6], [5.94, 15.72, 26.39]], "relaxed_positions_A": [[5.23, 0.95, 7.13], [4.92, 17.51, 8.06], [5.56, 2.56, 8.13], [1.32, 3.39, 7.78], [4.34, 3.62, 9.32], [5.97, 0.22, 9.29], [2.36, 2.94, 9.5], [2.18, 0.87, 9.71], [1.47, 3.82, 11.2], [5.36, 2.96, 11.38], [4.54, 17.69, 11.38], [5.03, 0.61, 11.52], [1.99, 0.6, 13.06], [2.28, 2.95, 13.23], [6.1, 0.0, 13.23], [4.48, 3.82, 13.4], [5.25, 0.87, 14.93], [3.05, 0.0, 15.1], [5.33, 2.95, 15.1], [1.22, 3.55, 15.27], [4.27, 3.55, 16.79], [6.1, 0.0, 16.96], [2.28, 2.95, 16.96], [2.2, 0.87, 17.13], [1.43, 3.82, 18.65], [5.33, 2.95, 18.83], [3.05, 0.0, 18.83], [5.04, 0.6, 19.0], [1.98, 0.55, 20.59], [2.3, 2.9, 20.61], [6.05, -0.01, 20.72], [4.48, 3.84, 20.83], [5.04, 0.96, 22.3], [4.26, 17.61, 23.02], [5.55, 3.01, 22.37], [1.35, 3.43, 22.67], [4.67, 4.01, 24.24], [6.35, 17.37, 24.41], [2.95, 3.63, 25.05], [1.27, 0.96, 24.65], [3.7, 6.85, 7.13], [1.89, 5.71, 8.06], [4.03, 8.46, 8.13], [5.88, 9.29, 7.78], [2.8, 9.52, 9.32], [4.43, 6.12, 9.29], [0.83, 8.84, 9.5], [0.65, 6.77, 9.71], [6.03, 9.72, 11.2], [3.83, 8.86, 11.38], [1.51, 5.89, 11.38], [3.5, 6.51, 11.52], [6.55, 6.5, 13.06], [6.84, 8.85, 13.23], [4.56, 5.9, 13.23], [2.95, 9.72, 13.4], [3.71, 6.77, 14.93], [1.51, 5.9, 15.1], [3.8, 8.85, 15.1], [5.78, 9.45, 15.27], [2.74, 9.45, 16.79], [4.56, 5.9, 16.96], [6.84, 8.85, 16.96], [0.67, 6.77, 17.13], [6.0, 9.72, 18.65], [3.8, 8.85, 18.83], [1.51, 5.9, 18.83], [3.5, 6.5, 19.0], [6.55, 6.53, 20.46], [0.78, 8.87, 20.69], [4.6, 5.89, 20.63], [2.97, 9.72, 20.9], [3.73, 6.76, 22.29], [1.59, 5.7, 22.3], [3.92, 8.84, 22.5], [5.87, 9.19, 22.84], [2.94, 9.21, 24.44], [4.8, 6.42, 24.38], [5.95, 8.18, 24.69], [1.25, 6.41, 24.56], [2.16, 12.75, 7.13], [6.46, 11.61, 8.06], [2.5, 14.36, 8.13], [4.35, 15.19, 7.78], [7.37, 15.42, 9.32], [2.9, 12.02, 9.29], [5.39, 14.74, 9.5], [5.21, 12.67, 9.71], [4.5, 15.62, 11.2], [2.3, 14.76, 11.38], [6.07, 11.79, 11.38], [1.97, 12.4, 11.52], [5.02, 12.4, 13.06], [5.31, 14.75, 13.23], [3.03, 11.8, 13.23], [1.41, 15.62, 13.4], [2.18, 12.67, 14.93], [6.08, 11.8, 15.1], [2.26, 14.75, 15.1], [4.25, 15.35, 15.27], [7.3, 15.35, 16.79], [3.03, 11.8, 16.96], [5.31, 14.75, 16.96], [5.23, 12.67, 17.13], [4.46, 15.62, 18.65], [2.26, 14.75, 18.83], [6.08, 11.8, 18.83], [1.97, 12.4, 19.0], [5.03, 12.39, 20.55], [5.31, 14.76, 20.71], [3.03, 11.78, 20.69], [1.39, 15.61, 20.95], [2.21, 12.64, 22.36], [6.13, 11.57, 22.5], [2.36, 14.74, 22.59], [4.3, 15.25, 22.86], [1.53, 14.96, 24.52], [1.73, 11.49, 24.44], [4.58, 16.22, 24.78], [5.02, 12.03, 24.61], [1.47, 1.38, 37.8], [6.04, 0.56, 35.57], [2.97, 17.42, 34.41], [1.47, 1.42, 33.25], [6.04, 0.59, 31.04], [1.47, 1.39, 28.85], [2.98, 17.4, 27.68], [6.02, 0.54, 26.62], [2.99, 3.91, 37.8], [1.47, 3.09, 35.57], [2.99, 2.25, 34.41], [2.99, 3.94, 33.25], [1.47, 3.12, 31.04], [2.97, 3.93, 28.83], [2.98, 2.2, 27.69], [1.53, 2.99, 26.46], [4.51, 6.44, 37.8], [2.99, 5.62, 35.57], [4.51, 4.78, 34.41], [4.51, 6.47, 33.25], [2.99, 5.64, 31.04], [4.49, 6.46, 28.78], [4.47, 4.72, 27.65], [2.93, 5.52, 26.42], [4.52, 1.38, 37.8], [3.0, 0.56, 35.57], [6.02, 17.42, 34.41], [4.52, 1.42, 33.25], [3.0, 0.59, 31.04], [4.5, 1.38, 28.86], [6.02, 17.38, 27.72], [3.03, 0.5, 26.45], [6.04, 3.91, 37.8], [4.52, 3.09, 35.57], [6.04, 2.25, 34.41], [6.04, 3.94, 33.25], [4.52, 3.12, 31.04], [6.03, 3.92, 28.82], [6.04, 2.21, 27.7], [4.48, 3.0, 26.58], [1.47, 6.44, 37.8], [6.04, 5.62, 35.57], [1.46, 4.78, 34.41], [1.46, 6.47, 33.25], [6.04, 5.64, 31.04], [1.46, 6.45, 28.77], [1.45, 4.74, 27.62], [5.97, 5.55, 26.51], [2.99, 8.96, 37.8], [1.46, 8.15, 35.57], [2.98, 7.31, 34.41], [2.98, 9.0, 33.25], [1.46, 8.17, 31.04], [3.0, 8.99, 28.75], [2.97, 7.27, 27.58], [1.48, 8.15, 26.42], [4.51, 11.49, 37.8], [2.98, 10.67, 35.57], [4.5, 9.84, 34.41], [4.5, 11.53, 33.25], [2.98, 10.7, 31.04], [4.52, 11.5, 28.81], [4.54, 9.83, 27.58], [3.04, 10.73, 26.46], [6.03, 8.96, 37.8], [4.51, 8.15, 35.57], [6.03, 7.31, 34.41], [6.03, 9.0, 33.25], [4.51, 8.17, 31.04], [6.05, 8.98, 28.76], [6.02, 7.27, 27.61], [4.5, 8.14, 26.43], [1.46, 11.49, 37.8], [6.03, 10.67, 35.57], [1.46, 9.84, 34.41], [1.45, 11.53, 33.25], [6.03, 10.7, 31.04], [1.47, 11.51, 28.79], [1.49, 9.83, 27.6], [6.09, 10.69, 26.46], [2.98, 14.02, 37.8], [1.45, 13.2, 35.57], [2.98, 12.37, 34.41], [2.97, 14.06, 33.25], [1.45, 13.23, 31.04], [2.97, 14.04, 28.84], [2.98, 12.38, 27.65], [1.44, 13.23, 26.45], [4.5, 16.55, 37.8], [2.97, 15.73, 35.57], [4.5, 14.9, 34.41], [4.49, 16.59, 33.25], [2.97, 15.76, 31.04], [4.5, 16.57, 28.83], [4.5, 14.91, 27.71], [3.01, 15.73, 26.46], [6.03, 14.02, 37.8], [4.5, 13.2, 35.57], [6.02, 12.37, 34.41], [6.02, 14.06, 33.25], [4.5, 13.23, 31.04], [6.04, 14.03, 28.83], [6.03, 12.37, 27.65], [4.49, 13.26, 26.58], [7.55, 16.55, 37.8], [6.02, 15.73, 35.57], [1.45, 14.9, 34.41], [7.54, 16.59, 33.25], [6.02, 15.76, 31.04], [7.55, 16.54, 28.83], [1.45, 14.88, 27.66], [6.0, 15.74, 26.47]], "largest_force_eV_per_A": 0.048}, "notes_on_the_results": {"warnings": ["The joined cell has rearranged, moving an atom of B in CuBSe₂ by 1.7 Å, and another search could end elsewhere.", "The crystals have begun to react or mix, and the values include that. These atoms have lost at least half of their shortest bonds to their own crystal, and are bonded to the other: 2 B of CuBSe₂ (from Se to Ti), 2 Se of CuBSe₂ (from Cu to Ti) and 1 Se of CuBSe₂ (from B to Ti)."]}, "run_times": ["structure search with the learned potential PET-MAD and D3 (232 atoms): 420 s on 16 vCPUs (AMD EPYC).", "r²SCAN+rVV10 potentials and edges of a bulk crystal in our DFT code (8 atoms): 9 s on 16 vCPUs (AMD EPYC).", "HSE06 band edges of a bulk crystal in our DFT code (8 atoms): 15 s on 16 vCPUs (AMD EPYC).", "r²SCAN+rVV10 relaxation of a slab in our DFT code, 4 runs (112 to 232 atoms): 253 to 3,665 s each on 16 vCPUs (Intel Xeon).", "r²SCAN+rVV10 single point of a slab in our DFT code (232 atoms): 324 s on 60 vCPUs (AMD EPYC).", "r²SCAN+rVV10 single point of a slab in our DFT code, 2 runs (112 to 120 atoms): 167 to 220 s each on 16 vCPUs (Intel Xeon)."]}